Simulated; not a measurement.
{"material": "Pnma Rb₂ZnCl₄(001) on P-3m1 SrMg₂N₂(10-11)", "family": "junctions of semiconductors and insulators", "design": {"substrate": "SrMg2N2", "film": "Rb2ZnCl4", "fit": 1}, "method": "One abrupt interface between two stoichiometric slabs in vacuum, at 0 K, with the film strained to the substrate. Indices are on the axes of each space group's standard setting. Each crystal was relaxed beforehand in r²SCAN+rVV10 in VASP. The learned potential PET-MAD ranked its faces and endings, and with D3 chose the arrangement, and but for magnetic metals and some other magnets set the film's thinning and inner displacements and each slab's far face, which DFT holds as they are. r²SCAN+rVV10 in our DFT code (PAW, 480 eV, dipole correction) relaxed up to 6 Å on each side of the interface, and the same atoms of each slab alone, for up to three pairs of endings. The values are those of the pair with the highest work of separation less the cost of its two cuts, which is the potential's less what the bare slabs gain in DFT. Band edges are those of the unstrained bulk crystals in HSE06, plus any spin–orbit shift from r²SCAN in VASP, lined up by the atoms' potentials in each slab's middle, and followed to the interface along any field there.", "check_against_measurements": {"summary": "The valence offsets were compared with published measurements on 103 pairs, whatever face was measured, and the conduction offsets on 40, many of them derived from measured gaps. They were 0.91 and 0.93 eV off (root mean square). Half of the valence offsets were within 0.38 eV, but 19 missed by over 1 eV, and the worst by 3.9 eV. Sorted afterwards, those with a face that is said to be made neutral by a partly filled plane, or with a warning of a field, did no better than predicting no change, and those with a gap of over 6 eV were about 1.2 eV off. The work and the dipole are unchecked. About a fifth of the library was added after this comparison: most of its magnets, ordered alloys and semimetals, every crystal of over 24 atoms, and those with Pr, Nd or a noble gas.", "properties": {"valence offset": {"bar": "missed, with a mean error in a change of 0.92 eV, against a bar of 0.35 and 1.76 for predicting no change", "least_change_taken_as_resolved": "0.95 eV"}, "conduction offset": {"bar": "missed, with a mean error in a change of 0.70 eV, against a bar of 0.35 and 1.42 for predicting no change", "least_change_taken_as_resolved": "0.95 eV"}}}, "warnings": ["Only those faces of Rb₂ZnCl₄ that have small cells were tried, so it may have one of lower energy.", "Nothing tests how far the two crystals would react in time, or whether this interface could be grown. Other faces, endings or oxygen contents can give very different values."], "substrate": {"formula": "SrMg2N2", "space_group": "P-3m1", "lattice_lengths_A": [3.603, 3.603, 6.334], "face": "(10-11)", "cells_in_the_ending": 1, "outer_planes_before_relaxing": "Mg, SrN₂ at 0.8 Å, Mg at 1.7 Å, Mg at 2.8 Å", "on_the_relaxed_bare_face": "each element's outermost atom lies at a depth of 0.0 Å for Mg, 0.5 Å for Sr and 0.5 Å for N", "hse06_gap_eV": 2.95, "r2scan_rvv10_gap_without_spin_orbit_coupling_eV": 2.42, "spin_orbit_coupling_included": true, "bare_ionisation_energy_eV": 3.59, "bare_electron_affinity_eV": 0.64}, "film": {"formula": "Rb2ZnCl4", "space_group": "Pnma", "lattice_lengths_A": [9.216, 7.102, 12.592], "face": "(001)", "cells_in_the_ending": 1, "outer_planes_before_relaxing": "RbCl₂, RbZnCl₂ at 1.2 Å", "on_the_relaxed_bare_face": "each element's outermost atom lies at a depth of 0.0 Å for Rb, 0.2 Å for Cl and 1.1 Å for Zn", "note": "The lattice lengths are the unstrained crystal's, and the bare levels the strained film's.", "hse06_gap_eV": 5.96, "r2scan_rvv10_gap_without_spin_orbit_coupling_eV": 5.14, "spin_orbit_coupling_included": true, "bare_ionisation_energy_eV": 7.16, "bare_electron_affinity_eV": 1.2}, "fit": "2 cells of Rb₂ZnCl₄(001) on 5 of SrMg₂N₂(10-11), with [110] along [4-51-3], in 127.2 Å² and 259 atoms; the film is strained by −0.6% and −2.3% in the plane and +1.4% along its normal", "values": {"valence_offset_eV": -4.25, "conduction_offset_eV": -1.23, "work_of_separation_J_per_m2": 0.31, "shortest_distance_across_A": 2.68, "interface_dipole_eV": -0.67, "alignment": "staggered (type II), with the lower conduction edge in Rb₂ZnCl₄ and the higher valence edge in SrMg₂N₂"}, "standard_errors": {}, "definitions": {"valence_offset_eV": "The film's valence edge less the substrate's.", "conduction_offset_eV": "The film's conduction edge less the substrate's.", "work_of_separation_J_per_m2": "The energy to part the interface into two relaxed slabs, with the film still strained.", "shortest_distance_across_A": "The shortest distance between an atom of the substrate and one of the film.", "interface_dipole_eV": "How far joining raises the film's levels against the substrate's, from where a common vacuum level puts them."}, "search": ["the learned potential PET-MAD, with D3's dispersion, relaxed 32 placings, and has a work of separation of 0.51 J/m² for this one", "SrMg₂N₂ ends, before relaxing and in one cell of its face, in Mg, SrN₂ at 0.8 Å, Mg at 1.7 Å, Mg at 2.8 Å", "Rb₂ZnCl₄ ends, before relaxing and in one cell of its face, in RbCl₂, RbZnCl₂ at 1.2 Å"], "other_endings": [], "bonding": "shortest distance across 2.68 Å (Cl–Mg, the film's atom first); contacts within 1.17 times their covalent radii and 0.7 Å of both atoms' shortest: Cl–Mg 1.6 per nm² at 2.68–2.73 Å, Cl–Sr 1.6 per nm² at 3.11–3.16 Å, Rb–N 0.8 per nm² at 3.29 Å, Rb–Mg 3.9 per nm² at 3.42–4.19 Å, Rb–Sr 1.6 per nm² at 3.48–3.89 Å", "structure": {"cell_A": [[-9.007, -7.061, 0.0], [9.007, -7.061, 0.0], [0.0, 0.0, 51.2]], "symbols": "Mg N Sr N Mg Mg N Sr N Mg Mg N Sr N Mg Mg N Sr N Mg Mg N Sr N Mg Mg N Sr N Mg Mg N Sr N Mg Mg N Sr N Mg Mg N Sr N Mg Mg N Sr N Mg Mg N Sr N Mg Mg N Sr N Mg Mg N Sr N Mg Mg N Sr N Mg Mg N Sr N Mg Mg N Sr N Mg Mg N Sr N Mg Mg N Sr N Mg Mg N Sr N Mg Mg N Sr N Mg Mg N Sr N Mg Mg N Sr N Mg Mg N Sr N Mg Mg N Sr N Mg Mg N Sr N Mg Mg N Sr N Mg Mg N Sr N Mg Mg N Sr N Mg Mg N Sr N Mg Mg N Sr N Mg Mg N Sr N Mg Mg N Sr N Mg Mg N Sr N Mg Mg N Sr N Mg Mg N Sr N Mg Rb Cl Cl Cl Cl Rb Zn Zn Rb Cl Cl Cl Cl Rb Rb Cl Cl Cl Cl Rb Zn Zn Rb Cl Cl Cl Cl Rb Rb Cl Cl Cl Cl Rb Zn Zn Rb Cl Cl Cl Cl Rb Rb Cl Cl Cl Cl Rb Zn Zn Rb Cl Cl Cl Cl Rb Rb Cl Cl Cl Cl Rb Zn Zn Rb Cl Cl Cl Cl Rb Rb Cl Cl Cl Cl Rb Zn Zn Rb Cl Cl Cl Cl Rb", "substrate_atoms": 175, "positions_from_the_learned_potential_A": [[-5.41, -4.28, 6.88], [-3.6, -3.34, 7.38], [3.61, -8.21, 7.34], [-5.41, -6.25, 7.79], [-3.61, -5.32, 8.47], [-3.6, -2.84, 9.46], [3.6, -8.95, 10.15], [-5.4, -6.93, 10.34], [-3.6, -4.83, 10.52], [3.6, -10.94, 11.16], [3.6, -8.53, 12.29], [5.4, -7.57, 12.98], [-3.6, -5.51, 13.13], [3.6, -10.52, 13.27], [5.4, -9.56, 13.96], [5.4, -7.15, 15.09], [-3.6, -6.19, 15.78], [3.6, -11.2, 15.93], [5.4, -9.14, 16.07], [3.6, -8.18, 16.76], [-3.6, -5.78, 17.89], [-5.4, -4.81, 18.58], [5.4, -9.82, 18.72], [3.6, -7.76, 18.87], [-5.4, -6.8, 19.56], [-5.4, -4.4, 20.7], [-3.6, -3.42, 21.3], [3.61, -8.39, 21.5], [-5.4, -6.38, 21.68], [-3.57, -5.47, 22.37], [-3.62, -2.96, 23.34], [3.6, -9.07, 24.06], [-5.34, -7.07, 24.52], [-3.59, -4.94, 24.38], [3.68, -11.04, 25.03], [-1.8, -4.28, 6.88], [-0.0, -3.34, 7.38], [7.21, -8.21, 7.34], [-1.8, -6.25, 7.79], [-0.0, -5.32, 8.47], [-0.0, -2.84, 9.46], [-1.8, -1.89, 10.15], [-1.8, -6.93, 10.34], [-0.0, -4.83, 10.52], [-1.8, -3.88, 11.16], [-1.8, -1.47, 12.29], [0.0, -0.51, 12.98], [0.0, -5.51, 13.13], [-1.8, -3.46, 13.27], [0.0, -2.5, 13.96], [-0.0, -0.09, 15.09], [0.0, -6.19, 15.78], [-1.8, -4.14, 15.93], [-0.0, -2.08, 16.07], [7.21, -8.18, 16.76], [-0.0, -5.78, 17.89], [-1.8, -4.81, 18.58], [0.0, -2.76, 18.72], [7.21, -7.76, 18.87], [-1.8, -6.8, 19.56], [-1.8, -4.38, 20.68], [0.01, -3.43, 21.32], [7.2, -8.4, 21.52], [-1.8, -6.38, 21.63], [-0.06, -5.45, 22.37], [0.03, -2.97, 23.39], [-1.8, -2.04, 24.02], [-1.82, -7.27, 24.74], [-0.01, -4.95, 24.42], [-1.81, -4.02, 24.86], [1.8, -4.28, 6.88], [3.6, -3.34, 7.38], [-7.2, -8.21, 7.34], [1.8, -6.25, 7.79], [3.6, -5.32, 8.47], [3.6, -2.84, 9.46], [1.8, -1.89, 10.15], [1.8, -6.93, 10.34], [3.6, -4.83, 10.52], [1.8, -3.88, 11.16], [1.8, -1.47, 12.29], [-5.4, -7.57, 12.98], [3.6, -5.51, 13.13], [1.8, -3.46, 13.27], [-5.4, -9.56, 13.96], [-5.4, -7.15, 15.09], [3.6, -6.19, 15.78], [1.8, -4.14, 15.93], [-5.4, -9.14, 16.07], [-7.21, -8.18, 16.76], [3.6, -5.78, 17.89], [1.8, -4.81, 18.58], [-5.4, -9.82, 18.72], [-7.21, -7.76, 18.87], [1.8, -6.8, 19.56], [1.8, -4.39, 20.71], [3.6, -3.42, 21.34], [-7.19, -8.39, 21.53], [1.8, -6.38, 21.7], [3.64, -5.42, 22.37], [3.59, -2.96, 23.43], [1.79, -2.04, 24.18], [1.82, -7.02, 24.35], [3.58, -4.93, 24.42], [1.78, -4.06, 25.02], [-0.0, -11.35, 6.88], [1.8, -10.4, 7.38], [0.0, -8.21, 7.34], [-0.0, -13.31, 7.79], [1.8, -12.38, 8.47], [1.8, -9.9, 9.46], [-0.0, -8.95, 10.15], [-0.0, -13.99, 10.34], [1.8, -11.89, 10.52], [-0.0, -10.94, 11.16], [-0.0, -8.53, 12.29], [1.8, -7.57, 12.98], [1.8, -12.58, 13.13], [-0.0, -10.52, 13.27], [1.8, -9.56, 13.96], [1.8, -7.15, 15.09], [-7.21, -6.19, 15.78], [0.0, -11.2, 15.93], [1.8, -9.14, 16.07], [0.0, -8.18, 16.76], [-7.21, -5.78, 17.89], [0.0, -11.87, 18.58], [1.8, -9.82, 18.72], [-0.0, -7.76, 18.87], [0.0, -13.86, 19.56], [-0.01, -11.46, 20.72], [1.8, -10.5, 21.34], [-0.02, -8.42, 21.54], [0.0, -13.44, 21.71], [1.81, -12.49, 22.41], [1.84, -10.02, 23.42], [0.01, -9.12, 24.11], [-0.04, -0.12, 24.53], [1.85, -11.97, 24.48], [0.0, -11.12, 24.91], [5.4, -4.28, 6.88], [-1.8, -10.4, 7.38], [-3.6, -8.21, 7.34], [5.4, -6.25, 7.79], [-1.8, -12.38, 8.47], [-1.8, -9.9, 9.46], [-3.6, -8.95, 10.15], [5.4, -6.93, 10.34], [-1.8, -11.89, 10.52], [-3.6, -10.94, 11.16], [-3.6, -8.53, 12.29], [-1.8, -7.57, 12.98], [-1.8, -12.58, 13.13], [-3.6, -10.52, 13.27], [-1.8, -9.56, 13.96], [-1.8, -7.15, 15.09], [7.21, -6.19, 15.78], [-3.6, -11.2, 15.93], [-1.8, -9.14, 16.07], [-3.6, -8.18, 16.76], [7.21, -5.78, 17.89], [5.4, -4.81, 18.58], [-1.8, -9.82, 18.72], [-3.6, -7.76, 18.87], [5.4, -6.8, 19.56], [5.41, -4.39, 20.69], [-1.8, -10.5, 21.35], [-3.6, -8.41, 21.53], [5.41, -6.37, 21.66], [-1.83, -12.52, 22.42], [-1.84, -10.04, 23.42], [-3.6, -9.08, 24.05], [5.36, -7.2, 24.65], [-1.83, -12.01, 24.51], [-3.65, -11.04, 25.06], [1.18, -5.06, 44.32], [-1.47, -6.79, 44.16], [-1.48, -3.35, 44.17], [4.24, -5.07, 43.4], [1.72, -8.6, 43.38], [4.95, -8.6, 43.08], [-0.53, -8.6, 43.24], [3.5, -5.06, 41.27], [-1.91, -5.07, 41.16], [1.27, -5.06, 41.06], [-1.32, -8.6, 41.08], [4.4, -6.85, 40.22], [4.41, -10.34, 40.23], [1.66, -8.6, 39.96], [-2.84, -8.6, 38.07], [-0.09, -6.86, 37.81], [-0.08, -10.33, 37.8], [3.14, -8.59, 36.95], [5.8, -5.06, 36.9], [2.63, -5.07, 36.85], [-0.98, -5.07, 36.79], [3.99, -8.6, 34.84], [0.39, -8.6, 34.79], [-2.78, -8.6, 34.74], [-0.12, -5.07, 34.69], [3.11, -6.8, 33.83], [3.1, -3.34, 33.83], [5.86, -5.06, 33.57], [1.24, -5.06, 31.77], [-1.48, -6.83, 31.35], [-1.55, -3.34, 31.31], [4.15, -5.12, 30.52], [1.61, -8.6, 30.43], [4.66, -8.59, 31.17], [-0.63, -8.55, 30.16], [3.62, -5.15, 28.31], [-1.9, -5.05, 28.59], [1.45, -4.92, 27.7], [-1.2, -8.27, 27.97], [4.44, -7.12, 27.56], [4.43, -10.52, 27.45], [1.74, -9.0, 27.25], [1.18, -12.12, 44.32], [7.53, -6.79, 44.16], [-1.48, -10.41, 44.17], [-4.77, -5.07, 43.4], [1.72, -1.54, 43.38], [-4.06, -8.6, 43.08], [-0.53, -1.54, 43.24], [-5.51, -5.06, 41.27], [-1.91, -12.13, 41.16], [1.27, -12.12, 41.06], [-1.32, -1.54, 41.08], [-4.6, -6.85, 40.22], [-4.6, -10.34, 40.23], [1.66, -1.54, 39.96], [6.16, -8.6, 38.07], [-0.09, -13.92, 37.81], [-0.08, -3.27, 37.8], [-5.87, -8.59, 36.95], [-3.21, -5.06, 36.9], [-6.38, -5.07, 36.85], [-0.98, -12.13, 36.79], [-5.01, -8.6, 34.84], [0.39, -1.54, 34.79], [6.22, -8.6, 34.74], [-0.12, -12.13, 34.69], [-5.9, -6.8, 33.83], [3.1, -10.4, 33.83], [-3.15, -5.06, 33.57], [1.25, -12.12, 31.75], [7.49, -6.84, 31.35], [-1.53, -10.41, 31.07], [-4.74, -5.17, 30.61], [1.6, -1.62, 30.7], [-4.28, -8.62, 31.23], [-0.61, -1.56, 30.29], [-5.5, -5.26, 28.49], [-1.9, -12.4, 28.51], [1.26, -12.35, 28.35], [-1.16, -1.59, 28.09], [-4.51, -7.01, 27.47], [-4.2, -10.45, 27.49], [1.94, -1.71, 27.55]], "relaxed_positions_A": [[-5.41, -4.28, 6.88], [-3.6, -3.34, 7.38], [3.61, -8.21, 7.34], [-5.41, -6.25, 7.79], [-3.61, -5.32, 8.47], [-3.6, -2.84, 9.46], [3.6, -8.95, 10.15], [-5.4, -6.93, 10.34], [-3.6, -4.83, 10.52], [3.6, -10.94, 11.16], [3.6, -8.53, 12.29], [5.4, -7.57, 12.98], [-3.6, -5.51, 13.13], [3.6, -10.52, 13.27], [5.4, -9.56, 13.96], [5.4, -7.15, 15.09], [-3.6, -6.19, 15.78], [3.6, -11.2, 15.93], [5.4, -9.14, 16.07], [3.6, -8.18, 16.76], [-3.6, -5.78, 17.89], [-5.4, -4.81, 18.58], [5.4, -9.82, 18.72], [3.6, -7.76, 18.87], [-5.4, -6.8, 19.56], [-5.4, -4.39, 20.69], [-3.61, -3.43, 21.31], [3.61, -8.4, 21.5], [-5.4, -6.39, 21.7], [-3.58, -5.45, 22.37], [-3.62, -2.96, 23.35], [3.6, -9.08, 24.08], [-5.34, -7.08, 24.49], [-3.58, -4.94, 24.41], [3.67, -11.04, 25.01], [-1.8, -4.28, 6.88], [-0.0, -3.34, 7.38], [7.21, -8.21, 7.34], [-1.8, -6.25, 7.79], [-0.0, -5.32, 8.47], [-0.0, -2.84, 9.46], [-1.8, -1.89, 10.15], [-1.8, -6.93, 10.34], [-0.0, -4.83, 10.52], [-1.8, -3.88, 11.16], [-1.8, -1.47, 12.29], [0.0, -0.51, 12.98], [0.0, -5.51, 13.13], [-1.8, -3.46, 13.27], [0.0, -2.5, 13.96], [0.0, -0.09, 15.09], [0.0, -6.19, 15.78], [-1.8, -4.14, 15.93], [0.0, -2.08, 16.07], [7.21, -8.18, 16.76], [0.0, -5.78, 17.89], [-1.8, -4.81, 18.58], [0.0, -2.76, 18.72], [7.21, -7.76, 18.87], [-1.8, -6.8, 19.56], [-1.81, -4.38, 20.67], [0.0, -3.44, 21.33], [7.19, -8.4, 21.51], [-1.8, -6.4, 21.67], [-0.05, -5.44, 22.36], [0.01, -2.95, 23.38], [-1.8, -2.03, 24.03], [-1.81, -7.19, 24.62], [-0.02, -4.95, 24.43], [-1.81, -3.99, 24.87], [1.8, -4.28, 6.88], [3.6, -3.34, 7.38], [-7.2, -8.21, 7.34], [1.8, -6.25, 7.79], [3.6, -5.32, 8.47], [3.6, -2.84, 9.46], [1.8, -1.89, 10.15], [1.8, -6.93, 10.34], [3.6, -4.83, 10.52], [1.8, -3.88, 11.16], [1.8, -1.47, 12.29], [-5.4, -7.57, 12.98], [3.6, -5.51, 13.13], [1.8, -3.46, 13.27], [-5.4, -9.56, 13.96], [-5.4, -7.15, 15.09], [3.6, -6.19, 15.78], [1.8, -4.14, 15.93], [-5.4, -9.14, 16.07], [-7.21, -8.18, 16.76], [3.6, -5.78, 17.89], [1.8, -4.81, 18.58], [-5.4, -9.82, 18.72], [-7.21, -7.76, 18.87], [1.8, -6.8, 19.56], [1.8, -4.39, 20.7], [3.6, -3.43, 21.34], [-7.19, -8.4, 21.51], [1.8, -6.39, 21.72], [3.64, -5.42, 22.37], [3.61, -2.95, 23.41], [1.79, -2.04, 24.15], [1.82, -7.03, 24.31], [3.59, -4.94, 24.43], [1.79, -4.06, 24.92], [-0.0, -11.35, 6.88], [1.8, -10.4, 7.38], [0.0, -8.21, 7.34], [-0.0, -13.31, 7.79], [1.8, -12.38, 8.47], [1.8, -9.9, 9.46], [-0.0, -8.95, 10.15], [-0.0, -13.99, 10.34], [1.8, -11.89, 10.52], [-0.0, -10.94, 11.16], [0.0, -8.53, 12.29], [1.8, -7.57, 12.98], [1.8, -12.58, 13.13], [0.0, -10.52, 13.27], [1.8, -9.56, 13.96], [1.8, -7.15, 15.09], [-7.21, -6.19, 15.78], [0.0, -11.2, 15.93], [1.8, -9.14, 16.07], [0.0, -8.18, 16.76], [-7.21, -5.78, 17.89], [0.0, -11.87, 18.58], [1.8, -9.82, 18.72], [0.0, -7.76, 18.87], [0.0, -13.86, 19.56], [-0.0, -11.46, 20.72], [1.8, -10.5, 21.35], [-0.02, -8.42, 21.52], [-0.0, -13.46, 21.74], [1.82, -12.49, 22.4], [1.84, -10.02, 23.42], [0.01, -9.11, 24.12], [-0.04, -0.07, 24.44], [1.84, -11.97, 24.48], [-0.0, -11.1, 24.91], [5.4, -4.28, 6.88], [-1.8, -10.4, 7.38], [-3.6, -8.21, 7.34], [5.4, -6.25, 7.79], [-1.8, -12.38, 8.47], [-1.8, -9.9, 9.46], [-3.6, -8.95, 10.15], [5.4, -6.93, 10.34], [-1.8, -11.89, 10.52], [-3.6, -10.94, 11.16], [-3.6, -8.53, 12.29], [-1.8, -7.57, 12.98], [-1.8, -12.58, 13.13], [-3.6, -10.52, 13.27], [-1.8, -9.56, 13.96], [-1.8, -7.15, 15.09], [7.21, -6.19, 15.78], [-3.6, -11.2, 15.93], [-1.8, -9.14, 16.07], [-3.6, -8.18, 16.76], [7.21, -5.78, 17.89], [5.4, -4.81, 18.58], [-1.8, -9.82, 18.72], [-3.6, -7.76, 18.87], [5.4, -6.8, 19.56], [5.41, -4.39, 20.69], [-1.8, -10.51, 21.36], [-3.6, -8.4, 21.52], [5.4, -6.38, 21.68], [-1.84, -12.51, 22.41], [-1.83, -10.02, 23.42], [-3.6, -9.08, 24.05], [5.37, -7.18, 24.63], [-1.83, -12.01, 24.53], [-3.65, -11.02, 25.04], [1.16, -5.08, 44.26], [-1.5, -6.8, 44.09], [-1.51, -3.36, 44.1], [4.21, -5.08, 43.33], [1.7, -8.61, 43.31], [4.92, -8.61, 43.01], [-0.56, -8.61, 43.17], [3.47, -5.08, 41.2], [-1.94, -5.08, 41.09], [1.24, -5.08, 41.0], [-1.35, -8.62, 41.01], [4.37, -6.86, 40.16], [4.38, -10.35, 40.17], [1.63, -8.61, 39.89], [-2.87, -8.61, 38.0], [-0.12, -6.88, 37.74], [-0.11, -10.34, 37.74], [3.11, -8.61, 36.88], [5.77, -5.07, 36.84], [2.6, -5.08, 36.79], [-1.01, -5.08, 36.72], [3.96, -8.61, 34.78], [0.36, -8.61, 34.72], [-2.81, -8.61, 34.67], [-0.15, -5.08, 34.62], [3.08, -6.82, 33.76], [3.07, -3.35, 33.77], [5.83, -5.08, 33.5], [1.29, -5.08, 31.6], [-1.43, -6.88, 31.43], [-1.5, -3.37, 31.36], [4.27, -5.17, 30.55], [1.64, -8.67, 30.5], [4.78, -8.63, 30.68], [-0.59, -8.6, 30.24], [3.59, -5.17, 28.34], [-1.9, -5.1, 28.55], [1.36, -4.99, 28.15], [-1.27, -8.39, 28.1], [4.43, -7.12, 27.59], [4.42, -10.49, 27.57], [1.7, -8.98, 27.19], [1.16, -12.14, 44.26], [7.5, -6.8, 44.09], [-1.51, -10.42, 44.1], [-4.8, -5.08, 43.33], [1.7, -1.55, 43.31], [-4.08, -8.61, 43.01], [-0.56, -1.55, 43.17], [-5.54, -5.08, 41.2], [-1.94, -12.14, 41.09], [1.24, -12.14, 41.0], [-1.35, -1.56, 41.01], [-4.63, -6.86, 40.16], [-4.63, -10.35, 40.17], [1.63, -1.55, 39.89], [6.14, -8.61, 38.0], [-0.12, -13.94, 37.74], [-0.11, -3.28, 37.74], [-5.89, -8.61, 36.88], [-3.24, -5.07, 36.84], [-6.41, -5.08, 36.79], [-1.01, -12.14, 36.72], [-5.04, -8.61, 34.78], [0.36, -1.55, 34.72], [6.19, -8.61, 34.67], [-0.15, -12.14, 34.62], [-5.93, -6.82, 33.76], [3.07, -10.41, 33.77], [-3.18, -5.08, 33.5], [1.26, -12.13, 31.66], [7.54, -6.86, 31.41], [-1.5, -10.44, 31.17], [-4.71, -5.21, 30.62], [1.64, -1.62, 30.7], [-4.2, -8.66, 30.71], [-0.58, -1.57, 30.34], [-5.51, -5.26, 28.48], [-1.89, -12.36, 28.43], [1.25, -12.37, 28.4], [-1.27, -1.6, 28.2], [-4.53, -7.05, 27.55], [-4.3, -10.43, 27.58], [1.82, -1.74, 27.43]], "largest_force_eV_per_A": 0.049}, "run_times": ["structure search with the learned potential PET-MAD and D3 (259 atoms): 539 s on 16 vCPUs (AMD EPYC).", "r²SCAN+rVV10 potentials and edges of a bulk crystal in our DFT code, 2 runs (5 to 28 atoms): 6 to 13 s each on 16 vCPUs (AMD EPYC).", "HSE06 band edges of a bulk crystal in our DFT code (5 atoms): 9 s on 16 vCPUs (Intel Xeon).", "HSE06 band edges of a bulk crystal in our DFT code (28 atoms): 16 s on 60 vCPUs (Intel Xeon).", "r²SCAN+rVV10 relaxation of a slab in our DFT code, 3 runs (84 to 259 atoms): 47 to 2,756 s each on 16 vCPUs (AMD EPYC, Intel Xeon).", "r²SCAN+rVV10 single point of a slab in our DFT code, 3 runs (84 to 259 atoms): 35 to 694 s each on 16 vCPUs (AMD EPYC, Intel Xeon)."]}